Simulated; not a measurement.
{"formula": "LaY3B24", "space_group": "Cmmm", "property": "orbital make-up of the electronic states", "method": {"name": "r²SCAN, with Löwdin's projections of the states", "program": "our DFT code", "known_error": "In our tests on 61 crystals, our DFT code and VASP agreed within 0.05 eV on a centre and 1 point on a share nine times in ten, but another choice of orbitals often changes a share by 10 to 60% of itself, and typically moves a centre by 0.1 eV, or by 0.3 for an early metal's d and 0.7 for a metal's p."}, "notes": ["Our DFT code projects the states on free atoms' orbitals, made orthogonal by Löwdin's method, and our own script averages over energy, so counts and shares are approximate.", "A shell's centre is the mean energy of the middle 80% of its filled states, over all its element's atoms, and its marks are the means around their 10% and 90% points. Its count includes its share of the bonds, so a formally empty shell has one too.", "Energies are from the Fermi level, and states are counted down to −12 eV, or −17 for La 5d, Y 4d and B 2p. A shell may have gaps between its marks, so its centre is a mean and needn't be a level. Weight in a distant band can pull a mark far out, and the centre too.", "Densities of states are of both spins, and are converged to about 5%, except beside narrow peaks and in dips. Those at the Fermi level are averaged over about 0.1 eV, so beside a steep edge they take in its tail.", "The rest of the states lies in shells that aren't named, such as most elements' outer s, or in no orbital, as between the atoms. Most metals' empty p shells aren't projected on, so their neighbours' counts and shares take in part of that weight.", "The d shells of La and Y are wide enough to take in part of the neighbours' states, so their weight in the filled states and at the Fermi level can be too high.", "The f shell of La is empty in the free atom, so its count is mixed in from other states, and its weight in the filled states and at the Fermi level depends much on the projection."], "values": {"filled_shells": {"La 5d": {"electrons_per_atom": 1.6, "centre_eV": -5.27, "lower_mark_eV": -10.7, "upper_mark_eV": -0.8}, "La 4f": {"electrons_per_atom": 0.3, "centre_eV": -2.6, "lower_mark_eV": -6.7, "upper_mark_eV": -0.2}, "Y 4d": {"electrons_per_atom": 1.6, "centre_eV": -4.44, "lower_mark_eV": -10.1, "upper_mark_eV": -0.4}, "B 2p": {"electrons_per_atom": 2.5, "centre_eV": -6.14, "lower_mark_eV": -12.3, "upper_mark_eV": -2.9}}, "states_at_the_fermi_level_per_eV_per_atom": 0.1, "mean_states_per_eV_per_atom_in_ranges_from_the_fermi_level": {"−1.5 to 0 eV": 0.078, "−0.3 to 0 eV": 0.11, "0 to 0.3 eV": 0.12, "0 to 1.5 eV": 0.21}, "shares_at_the_fermi_level_percent": {"B 2p": 45, "Y 4d": 38, "La 5d": 7, "La 4f": 5, "the rest": 5}, "states_at_the_fermi_level_per_eV_per_atom_of_its_element": {"La 5d": 0.21, "La 4f": 0.16, "Y 4d": 0.37, "B 2p": 0.055}}, "structure": {"cell": {"a": 8.21, "b": 11.629, "c": 5.801}, "sites": [["La", "2a", 0, 0, 0], ["Y", "2b", 0.5, 0, 0], ["Y", "4j", 0, 0.2548, 0.5], ["B", "4h", 0.1003, 0, 0.5], ["B", "4h", 0.4011, 0, 0.5], ["B", "8p", 0.0996, 0.2498, 0], ["B", "16r", 0.2493, 0.3251, 0.1507], ["B", "16r", 0.249, 0.4248, 0.3496]], "relaxed_in": "r²SCAN", "starting_structure": "a guess, made by putting other elements into another crystal's structure, and relaxing or resizing it with learned potentials"}, "ground_state": {"method": "r²SCAN", "program": "our DFT code", "energy_above_hull_meV_per_atom": 11, "magnetic_order": "none"}, "notes_on_the_results": {"notes": ["Within 1.5 eV of the Fermi level the density of states, per eV and atom and averaged over about 0.1 eV, is highest (0.37) at +1.35 eV. Within 1.5 eV of the Fermi level it is lowest (0.044) at the lower end of that range."]}, "run_times": {"this_property": ["Our DFT code, r²SCAN single point with density of states (28 atoms, 6×6×6 k-mesh, 1,200-point k-mesh for the density of states): 84 s on 16 vCPUs (Intel Xeon)."]}}